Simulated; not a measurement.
{"formula": "CaZn2(AsO4)2", "space_group": "P-1", "property": "relaxed structure and formation energy", "method": {"name": "r²SCAN", "program": "dft", "known_error": "On oxides and halides in our tests, it missed measured formation enthalpies by 0.07 eV per atom and volumes by 1% on average. Its competing phases and elements may have used any of our builds. Put on one zero, their energies agreed within 0.13 meV per atom in nine of ten, but about one magnetic run in fifty ended in another state."}, "notes": ["A learned potential took the relaxation's first steps, and DFT finished it. No distortion of lower symmetry was looked for, except any that an order of spins or orbitals brings, so the crystal may be unstable against one.", "The hull is built from a list of measured and predicted phases of these elements, in the same method. Most of those were relaxed by a learned potential and then loosely by DFT, which in a few left the potential's cell as it was.", "A label such as Zn1 counts that element's sites, in the structure's order.", "The formation energy is relative to fcc Ca, hcp Zn, black As (not its usual form) and O₂ molecules.", "Our list of phases has no other structure of this formula, so none was compared.", "The gap in r²SCAN is typically 20 to 30% too narrow, by our tests."], "structure": {"cell": {"a": 5.171, "b": 8.49, "c": 9.09, "alpha": 112.83, "beta": 101.92, "gamma": 95.42}, "sites": [["Ca", "2i", 0.2285, 0.2291, 0.0621], ["Zn", "2i", 0.1677, 0.4208, 0.7212], ["Zn", "2i", 0.3669, 0.1111, 0.4214], ["As", "2i", 0.1173, 0.7789, 0.6889], ["As", "2i", 0.313, 0.7061, 0.1679], ["O", "2i", 0.021, 0.4007, 0.2965], ["O", "2i", 0.0315, 0.9468, 0.8313], ["O", "2i", 0.0263, 0.3357, 0.8661], ["O", "2i", 0.0678, 0.2237, 0.4934], ["O", "2i", 0.3809, 0.7667, 0.025], ["O", "2i", 0.4353, 0.8747, 0.359], ["O", "2i", 0.4463, 0.5388, 0.1886], ["O", "2i", 0.4471, 0.7851, 0.697]], "relaxed_in": "r²SCAN", "before_relaxation": {"source": "a guess, made by putting other elements into another crystal's structure, and relaxing or resizing it with learned potentials", "space_group": "P-1", "cell": {"a": 5.153, "b": 8.561, "c": 9.13, "alpha": 113.18, "beta": 101.89, "gamma": 94.92}, "sites": [["Ca", "2i", 0.2304, 0.2292, 0.0589], ["Zn", "2i", 0.1682, 0.4224, 0.7204], ["Zn", "2i", 0.3681, 0.1073, 0.4153], ["As", "2i", 0.1127, 0.7786, 0.6899], ["As", "2i", 0.3093, 0.7049, 0.1708], ["O", "2i", 0.0217, 0.3978, 0.2922], ["O", "2i", 0.023, 0.948, 0.8292], ["O", "2i", 0.0315, 0.3373, 0.865], ["O", "2i", 0.0737, 0.228, 0.4932], ["O", "2i", 0.3785, 0.769, 0.0312], ["O", "2i", 0.4256, 0.8713, 0.363], ["O", "2i", 0.4452, 0.5381, 0.1888], ["O", "2i", 0.4449, 0.7874, 0.7005]]}}, "values": {"formation_energy_eV_per_atom": -1.866, "energy_above_hull_meV_per_atom": 0, "cohesive_energy_eV_per_atom": 4.44, "band_gap_eV": 3.66, "gap_is_direct": false, "least_direct_gap_eV": 3.71, "density_g_per_cm3": 4.22, "volume_Å3_per_atom": 13.58, "magnetic_order": "none", "dimensions_of_bonding": 3, "is_polar": false, "nearest_neighbours_Å": {"As–O": 1.66, "Zn–O": 1.92, "Ca–O": 2.32}, "neighbours": {"Ca": "7 O at 2.32 to 2.58 Å [1 more O at 3.09 Å]", "Zn1": "4 O at 1.92 to 2.01 Å [ZnO₄ tetrahedron, angles 103 to 123°]", "Zn2": "5 O (4 at 1.95 to 2.00 and 1 at 2.60 Å)", "As1 and As2": "4 O at 1.66 to 1.72 Å [AsO₄ tetrahedron, angles 102 to 118°]", "O1, O3, O7 and O8": "1 As at 1.69 to 1.70 Å, 1 Zn at 1.92 to 1.97 Å (As–O–Zn 117 to 125°) and 1 Ca at 2.40 to 2.58 Å", "O2": "1 As at 1.68 Å, 2 Ca at 2.44 and 2.50 Å and 1 Zn at 2.60 Å", "O4 and O6": "1 As at 1.71 to 1.72 Å and 2 Zn at 1.95 to 2.01 Å", "O5": "1 As at 1.66 Å and 1 Ca at 2.32 Å"}, "shortest_distances_of_other_pairs_Å": {"Zn–As": 2.88, "Zn–Zn": 3.04, "Ca–Zn": 3.69, "Ca–Ca": 3.97}, "lowest_mixture_of_other_formulas": [{"formula": "Zn4O(AsO4)2", "space_group": "P2_1/c", "share_of_atoms": 0.577, "formation_energy_eV_per_atom": -1.544}, {"formula": "Ca2As2O7", "space_group": "P-1", "share_of_atoms": 0.423, "formation_energy_eV_per_atom": -2.277, "structure_is_by_analogy": true}], "energy_above_that_mixture_meV_per_atom": -12}, "notes_on_the_results": {"notes": ["Through its 7 O, Ca shares edges with 1 Ca, 1 Zn and 1 As, and corners with 4 Zn and 5 As. Through its 4 O, Zn1 shares corners with 3 Ca, 1 Zn (Zn–O–Zn 116°) and 4 As. Through its 5 O, Zn2 shares edges with 1 Ca, 1 Zn and 1 As, and corners with 1 Ca, 1 Zn (Zn–O–Zn 116°) and 3 As. Through its 4 O, As1 shares edges with 1 Ca and 1 Zn, and corners with 2 Ca and 3 Zn. Through its 4 O, As2 shares corners with 3 Ca and 4 Zn.", "The relaxed crystal is itself among the listed phases, one built by analogy with a form of CaZn₂P₂O₈.", "No moments survive from a start with parallel spins.", "The band gap is indirect, from a point near k = (0.42, 0.33, −0.4) to Γ. The least direct gap lies at Γ. Here k is in the reciprocal axes of the conventional cell."]}, "run_times": {"relaxation_and_ground_state": ["The learned potential PET-MAD, first guess at the structure, which DFT may not use (26 atoms): 13 s on 4 vCPUs (Intel Xeon).", "r²SCAN single point, 2 runs (26 atoms): 19 s (45 k-points, spin-polarised) and 19 s (112 k-points) on 16 vCPUs (AMD EPYC).", "r²SCAN relaxation (26 atoms, 45 k-points, 6 steps): 18 s on 16 vCPUs (AMD EPYC).", "r²SCAN single point with band energies, 2 runs (26 atoms, 45 k-points): 12 s (bands at 22 k-points) and 30 s (bands at 150 k-points) on 16 vCPUs (AMD EPYC).", "Together these used 27 vCPU-minutes."]}}